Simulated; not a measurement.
{"formula": "Mo3NiPtN", "space_group": "P2_13", "property": "plasma frequency and Fermi velocity", "method": {"name": "r²SCAN", "program": "The DFT code and BoltzTraP2 26.3.1", "known_error": "In our tests on 28 metals, its plasma frequencies missed the measured ones by 13% in the median and were mostly too high, most of all in the magnets Fe and FeSn, at 1.7 and 2.6 times the measured."}, "notes": ["BoltzTraP2 interpolated the bands from 121 irreducible k-points. The sums over the Fermi surface are at 300 K, without spin–orbit coupling. The plasma frequency is Drude's, unscreened. All electrons are taken to have one mean free path λ, which isn't calculated. Correlations that make electrons heavier are left out."], "structure": {"cell": {"a": 6.726}, "sites": [["Mo", "12b", 0.0423, 0.1249, 0.8052], ["Ni", "4a", 0.188, 0.188, 0.188], ["Pt", "4a", 0.5636, 0.5636, 0.5636], ["N", "4a", 0.8737, 0.8737, 0.8737]], "relaxed_in": "r²SCAN", "starting_structure": "a guess, made by putting other elements into another crystal's structure, and relaxing or resizing it with learned potentials"}, "values": {"plasma_frequency_eV": 1.42, "rms_fermi_velocity_1e5_m_per_s": 2.05, "resistivity_times_mean_free_path_1e-16_ohm_m2": 53.2}, "ground_state": {"method": "r²SCAN", "program": "dft", "energy_above_hull_meV_per_atom": 0, "magnetic_order": "none"}, "notes_on_the_results": {"notes": ["On their own k-mesh, these sums have 0.23 states per eV and atom at the Fermi level."]}, "run_times": {"this_property": ["r²SCAN single point with band energies, 5 runs (24 atoms, 128 k-points): from 12 s (bands at 22 k-points) to 93 s (bands at 320 k-points) on 16 vCPUs, summing to 4.1 min.", "BoltzTraP2, band interpolation and Boltzmann transport, 3 runs (24 atoms, 11 bands): from 3 s (22 irreducible k-points) to 3 s (121 irreducible k-points) on 4 vCPUs (AMD EPYC), summing to 9 s.", "Together these used 66 vCPU-minutes."]}}